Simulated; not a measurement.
{"formula": "Ti8NiAu3", "space_group": "P4/mmm", "property": "magnetic ground state among collinear orders", "method": {"name": "r²SCAN", "program": "dft", "known_error": "On metals of V to Ni other than oxides and halides in our tests, it told rightly whether a magnet has a net moment or is an antiferromagnet in 82 of 96, made strong magnets' net moments 14% too large on average, and gave moments to 13 of 22 that have no magnetic order. Its competing phases and elements may have used any of our builds. Put on one zero, their energies agreed within 0.13 meV per atom in nine of ten, but about one magnetic run in fifty ended in another state."}, "notes": ["The moments are spins alone, and a site's is that within a sphere whose radius is about 0.4 of its atom's shortest bond.", "A label such as Ti1 counts that element's sites, in the structure's order.", "The values with spin–orbit coupling rest on a further run, with no atom moved and the spins started along c. All the others leave it out.", "Plain r²SCAN's moments in the antiferromagnetic metals that we tested were about right where the measured ones are large, but 1 to 2 μB too high where those are about 2 μB or less. Plain r²SCAN also gives moments, small or large, to many metals that have no magnetic order."], "caution": "Some of these results are doubtful; see the notes after them.", "values": {"magnetic_order": "antiferromagnetic", "kind_of_order_is_decided_in_this_method": true, "net_moment_μB_per_formula_unit": 0.0, "site_moments_μB": {"Ti1": [0.13, -0.13], "Ti2": [0.04, -0.04], "Ni": [0.26, -0.26]}, "with_spin_orbit": {"sizes_of_spin_moments_μB": {"Ni": 0.3}}, "without_it_on_the_same_k_points": {"sizes_of_spin_moments_μB": {"Ni": 0.31}}, "list_of_orders": [{"order": "the ground state's order (spins opposed in all of the Ni–Ni pairs at 3.01 Å and none at 21.71 Å)", "energy_meV_per_magnetic_atom": -5.1}, {"order": "spins opposed in all of the Ni–Ni pairs at 3.01 Å and all at 21.71 Å", "energy_meV_per_magnetic_atom": -4.4}, {"order": "no moments", "energy_meV_per_magnetic_atom": 0}]}, "structure": {"cell": {"a": 3.006, "c": 21.714}, "sites": [["Ti", "2g", 0, 0, 0.1536], ["Ti", "2g", 0, 0, 0.3279], ["Ti", "2h", 0.5, 0.5, 0.0696], ["Ti", "2h", 0.5, 0.5, 0.413], ["Ni", "1a", 0, 0, 0], ["Au", "1b", 0, 0, 0.5], ["Au", "2h", 0.5, 0.5, 0.241]], "relaxed_in": "r²SCAN", "starting_structure": "a guess, made by putting other elements into another crystal's structure, and relaxing or resizing it with learned potentials"}, "ground_state": {"method": "r²SCAN", "program": "dft", "energy_above_hull_meV_per_atom": 61}, "notes_on_the_results": {"notes": ["By their coarse meshes of k-points, the list's energies can be several meV off.", "Spins are opposed in all of the Ni–Ni pairs at 3.01 Å and in none at 4.25 Å. The spins form alternating (110) layers, 2.1 Å apart. Only some starts reach its moments, and DFT often gives such a metal moments that the real one lacks, so this one's may not be real.", "This is the lowest state found from nine collinear starts. The list's distances and energies, per Ni, are from rougher runs with fewer k-points, on the structure relaxed from parallel spins. With the full k-points, and relaxed only where that promised a gain, this state lies 4.0 meV per Ni below the state without moments. Relaxing this order promised next to no gain, so its structure is the one to which the parallel start relaxed."]}}